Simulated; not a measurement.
{"series": "Ordered monolayers: R–NH₂ → RNH₂*; bare Au(111); 4.58 molecules per nm²", "what_changes": "the tail", "about": "These values are gathered from the members' own records, and the series may have further members that aren't given here. A pair of members is compared in the methods that have both. The methods disagree on it if two put it in opposite orders, each by more than any stated margin, and it's otherwise too close to tell if one is within that margin. Signs are counted likewise. A percentage is null where the mean size is within the margin. Agreement between methods doesn't show that they're right.", "quantities": [{"quantity": "the energy of the equation, per molecule, in eV", "methods_and_checks": ["Plane-wave PAW DFT in VASP 6.6.1, at 0 K with no vibrations. rev-vdW-DF2 relaxed the structures, and r²SCAN+rVV10, optB88-vdW and BEEF-vdW are single points on those. These calculations missed our marks against measured monolayers, as their changes of work function are off by 69 to 87%, mostly too negative, and their energies are unchecked. A second, harder search of 55 random layers found a packing over 0.1 eV lower for 3 of them, by up to 0.3 eV (16%). It moved their changes of work function, which depend strongly on the packing, by about 0.14 eV (12%) on average, and by up to 1.6 eV."], "members": [{"member": "R = butyl", "note": "This layer is overcrowded: in rev-vdW-DF2 that of 3.92 per nm², at -0.92 eV a molecule, is lower even per area.", "rev-vdW-DF2": -0.75, "r²SCAN+rVV10": -0.81, "optB88-vdW": -0.89, "BEEF-vdW": -0.44}, {"member": "R = phenyl", "note": "No molecule has a bond to the face, going by distances."}, {"member": "R = octyl", "rev-vdW-DF2": -1.08, "r²SCAN+rVV10": -1.15, "optB88-vdW": -1.37, "BEEF-vdW": -0.71}, {"member": "R = dodecyl", "rev-vdW-DF2": -1.42, "r²SCAN+rVV10": -1.5, "optB88-vdW": -1.85, "BEEF-vdW": -0.95}, {"member": "R = octadecyl", "rev-vdW-DF2": -1.89, "r²SCAN+rVV10": -2.01, "optB88-vdW": -2.56, "BEEF-vdW": -1.17}]}, {"quantity": "the change of work function, in eV", "methods_and_checks": ["Plane-wave PAW DFT in VASP 6.6.1, at 0 K with no vibrations. rev-vdW-DF2 relaxed the structures, and r²SCAN+rVV10, optB88-vdW and BEEF-vdW are single points on those. These calculations missed our marks against measured monolayers, as their changes of work function are off by 69 to 87%, mostly too negative, and their energies are unchecked. A second, harder search of 55 random layers found a packing over 0.1 eV lower for 3 of them, by up to 0.3 eV (16%). It moved their changes of work function, which depend strongly on the packing, by about 0.14 eV (12%) on average, and by up to 1.6 eV."], "members": [{"member": "R = butyl", "note": "This layer is overcrowded: in rev-vdW-DF2 that of 3.92 per nm², at -0.92 eV a molecule, is lower even per area.", "rev-vdW-DF2": -2.71, "r²SCAN+rVV10": -2.69, "optB88-vdW": -2.69, "BEEF-vdW": -2.58}, {"member": "R = phenyl", "note": "No molecule has a bond to the face, going by distances."}, {"member": "R = octyl", "rev-vdW-DF2": -2.77, "r²SCAN+rVV10": -2.75, "optB88-vdW": -2.76, "BEEF-vdW": -2.65}, {"member": "R = dodecyl", "rev-vdW-DF2": -2.79, "r²SCAN+rVV10": -2.77, "optB88-vdW": -2.78, "BEEF-vdW": -2.67}, {"member": "R = octadecyl", "rev-vdW-DF2": -2.65, "r²SCAN+rVV10": -2.62, "optB88-vdW": -2.64, "BEEF-vdW": -2.54}]}]}